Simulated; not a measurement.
{"property": "the binding of an adsorbed atom to a step, and its effect on the step's energy", "crystal": "fcc Cu", "terrace": "(100)", "step": "the step along [011]", "guest": "S", "series": ["Adsorbed atoms at the step along [011] on Cu(100), by the guest", "S adsorbed at steps, by the surface and its step"], "method": "Plane-wave PAW DFT in VASP 6.6.1, in r²SCAN+rVV10, PBEsol and RPBE, with the datasets S and Cu (made for PBE), a cutoff of 400 eV and 0.3 eV of first-order Methfessel–Paxton smearing, from which the energies are extrapolated to none. In rVV10, b is 11.95. PBEsol relaxed the atoms, keeping their symmetry, until no force passed 0.019 eV/Å, with rough real-space projectors and 12 k-points in the whole zone. Each method's energy is a single point on that structure, stretched to the method's own bulk lattice, on 39 k-points in PBEsol and as dense a mesh in the others. The runs have no spin. There is no spin–orbit, zero-point or thermal term. No reconstruction was tried, though some real faces and edges have one. The slab is a (9 -1 1) vicinal face of 81 atoms, about 6 layers thick with its lowest 39 atoms held, whose terraces are 11.4 Å wide. It has one guest in each 7.6 Å along the steps. The k-mesh is about 1.4 times as dense each way as our usual one. All sites share that cell and k-mesh, and the single points have a dipole correction.", "definitions": "The guest was relaxed from 3 hollow, bridge and top sites in the terrace's middle, and from 5 at the step: the hollows beside its edge or its foot, which is the lower terrace's first bare row, and the edge's bridges and tops. Of those starts, 4 were stopped after at most 15 steps, while still moving and over 0.5 eV above the lowest at the same place. Starts that ended alike are listed once, and one that slid to a repeat of a terrace's site nearer to a step is left out, though it can lie lower. Up to three sites at each place, within 0.15 eV of its lowest, then had each method's single point. No vibrations were calculated, so some sites may be saddles. Sites under the surface, at kinks or in place of a host's atom weren't tried, and may lie lower. The binding is the lowest energy in the terrace's middle less the lowest at the step, so a positive one means that the guest gathers at steps. The ratio of occupancies is the Boltzmann factor of that alone, for dilute guests in equilibrium. The change in the step's energy is for moving one guest from the terraces to each 7.6 Å of step. Distances are PBEsol's, with the edge and the terrace's plane taken at the unrelaxed sites, and neighbours' coordinates are along the step, across it towards the lower terrace, and up from the terrace. A change in the work function is from the clean slab's, is converged only to about 0.04 eV, and is left out where a run's density hadn't settled enough for that.", "known_errors": "This method missed our check against 30 observations of whether a guest gathers at steps, which asked it to beat always guessing steps. The sign of r²SCAN+rVV10's binding was right in 27 of the 29 that it was run on, and PBEsol's and RPBE's in 28 of 30, exactly as many as by that guess. Every wrong sign was that of a binding within about 0.06 eV of zero, and r²SCAN+rVV10's for Fe in Pt compared unlike magnetic states. The test is weak: only two of the observed guests stay on terraces, several were seen as rows and not as single atoms, and it doesn't test the binding's size. Those counts are for our usual k-mesh. On a denser one, r²SCAN+rVV10's binding of S on Cu(100) goes from just under zero to 0.02 eV, which makes that sign wrong too. The cell's size is the largest numerical error that we found. In PBEsol tests of guests on Cu, Mo and Ru, terraces about 1.5 times as wide moved the binding by 0.01 to 0.12 eV, which is 5 to 40% of those over 0.1 eV. From five to seven layers, that of Cu in Mo ranged from 0.30 to 0.35 eV. From five to eight, that of In in Cu fell from 0.13 to 0.09 eV, though on a denser k-mesh only from 0.11 to 0.10. Denser meshes moved four guests' bindings by at most 0.02 eV (17%), but that of S on a thinner slab of Cu(100) from 0.03 to 0.06 eV. For 40 guests on Cu and Ag that we chose for their sensitivity to the mesh, one 1.4 times as dense each way as our usual one moved the bindings by a median of 0.03 eV and by at most 0.05 eV, and those over 0.1 eV by 4 to 30%. On Al, a mesh 1.7 times as dense each way as our usual one moved them by up to 0.05 eV, which took that of Ag from 0.25 to 0.20 eV (20%). Relaxing in each method moved those of In and O on Cu, which have no spin, by under 0.01 eV (5%). In r²SCAN+rVV10 it lowered that of Mo in Cu, whose moment differs between methods, by 0.03 eV (19%). Randomly moved starts found no lower site in four cases.", "lowest_at_the_step": {"r²SCAN+rVV10": "site 2", "PBEsol": "site 2", "RPBE": "site 2"}, "check_of_the_k_mesh": "On the relaxations' mesh, which is about 2.1 times as coarse each way, PBEsol's binding changes by -83 meV (219%), and its energies relative to the terrace by up to 83 meV.", "log10_of_the_ratio_of_the_best_step_site's_occupancy_to_the_best_terrace_site's": {"25 °C": {"r²SCAN+rVV10": 0.4, "PBEsol": 0.6, "RPBE": 0.5}, "200 °C": {"r²SCAN+rVV10": 0.2, "PBEsol": 0.4, "RPBE": 0.3}, "400 °C": {"r²SCAN+rVV10": 0.2, "PBEsol": 0.3, "RPBE": 0.2}}, "change_in_the_step's_energy_at_this_coverage_meV_per_ang": {"r²SCAN+rVV10": -3, "PBEsol": -5, "RPBE": -4}, "clean_step_energy_from_thicker_slabs_meV_per_ang": {"r²SCAN+rVV10": 71, "PBEsol": 65, "RPBE": 46}, "sites": [{"site": 1, "place": "on the terrace", "nearest_atoms": "4 Cu of the terrace at 2.25 Å", "above_the_terrace's_plane_ang": 1.35, "energy_relative_to_the_lowest_on_the_terrace_eV": {"r²SCAN+rVV10": 0.0, "PBEsol": 0.0, "RPBE": 0.0}, "neighbours_from_the_guest_ang": ["Cu 1.30 1.28 -1.31", "Cu -1.30 1.28 -1.31", "Cu 1.30 -1.30 -1.30", "Cu -1.30 -1.30 -1.30", "Cu 0.00 -0.03 -3.14"]}, {"site": 2, "place": "at the step", "nearest_atoms": "2 Cu of the edge at 2.24 Å and 2 Cu of the terrace at 2.27 Å", "beyond_the_edge_ang": -1.23, "above_the_edge_ang": 1.33, "energy_relative_to_the_lowest_on_the_terrace_eV": {"r²SCAN+rVV10": -0.02, "PBEsol": -0.04, "RPBE": -0.03}, "neighbours_from_the_guest_ang": ["Cu -1.30 1.19 -1.38", "Cu 1.30 1.19 -1.38", "Cu -1.29 -1.36 -1.29", "Cu 1.29 -1.36 -1.29", "Cu 0.00 -0.05 -3.15"]}, {"site": 3, "place": "at the step", "nearest_atoms": "2 Cu of the foot at 2.30 Å, 2 Cu of the terrace at 2.31 Å and 1 Cu of the edge at 2.52 Å", "beyond_the_edge_ang": 2.52, "above_the_edge_ang": -0.3, "energy_above_this_place's_lowest_in_the_relaxations_eV": {"PBEsol": 0.19}}, {"site": 4, "place": "at the step", "nearest_atoms": "2 Cu of the edge at 2.20 Å and 1 Cu of the foot at 2.24 Å", "beyond_the_edge_ang": 1.67, "above_the_edge_ang": 0.44, "energy_above_this_place's_lowest_in_the_relaxations_eV": {"PBEsol": 0.55}}], "clean_slab_in_PBEsol": {"work_function_eV": 4.59, "atom_of_the_terrace": {"neighbours_within_3.0_ang": 8, "filled_d_states'_centre_relative_to_the_Fermi_level_eV": -2.44}, "atom_of_the_foot": {"neighbours_within_3.0_ang": 10, "filled_d_states'_centre_relative_to_the_Fermi_level_eV": -2.66}, "atom_of_the_edge": {"neighbours_within_3.0_ang": 7, "filled_d_states'_centre_relative_to_the_Fermi_level_eV": -2.41}}, "bulk_lattices_ang": {"r²SCAN+rVV10": {"a": 3.571}, "PBEsol": {"a": 3.57}, "RPBE": {"a": 3.677}}, "doubts": ["Some of these results are doubtful; see the notes after them."], "notes_on_the_results": {"doubts": ["The binding is unusually sensitive to the k-mesh."]}, "run_times": ["r²SCAN+rVV10 fit of a bulk lattice, in VASP (1 atoms): 269 s on 16 vCPUs (AMD EPYC).", "PBEsol fit of a bulk lattice, in VASP (1 atoms): 50 s on 16 vCPUs (AMD EPYC).", "RPBE fit of a bulk lattice, in VASP (1 atoms): 55 s on 16 vCPUs (AMD EPYC).", "PBEsol relaxation of a slab, in VASP (27 atoms): 529 s on 16 vCPUs (AMD EPYC).", "PBEsol relaxation of a slab, in VASP, 4 runs (82 atoms): 885 to 1,707 s each on 32 vCPUs (AMD EPYC, Intel Xeon).", "PBEsol relaxation of a slab, in VASP, which ended unfinished, 4 runs (82 atoms): 2,106 to 3,084 s each on 32 vCPUs (AMD EPYC).", "PBEsol single point of a slab, in VASP, 4 runs (81 to 82 atoms): 979 to 1,373 s each on 32 vCPUs (AMD EPYC, Intel Xeon).", "r²SCAN+rVV10 single point of a slab, in VASP, 2 runs (82 atoms): 2,636 to 3,059 s each on 32 vCPUs (Intel Xeon).", "RPBE single point of a slab, in VASP, 2 runs (82 atoms): 1,268 to 1,839 s each on 32 vCPUs (Intel Xeon)."]}